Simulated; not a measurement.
{"formula": "Ba9SrTi10O30", "space_group": "P4", "property": "the electronic and static permittivities, Born charges and optical vibrations at Γ", "method": {"name": "the dielectric response, starting from the crystal as relaxed in HSE06+D3", "program": "our DFT code", "run_in": "HSE06+D3", "by_quantity": ["birefringence: HSE06+D3, of the electrons alone, at long wavelengths; in size", "refractive index: HSE06+D3, of the electrons alone, at long wavelengths"], "in_general": "Perturbation theory gives the electronic permittivity and, except in most magnets, the Born charges. Where it can't take the ground state's functional, another stands in. Harmonic vibrations give the ions' part. Against measurements, r²SCAN's electronic permittivity was typically 5% off (HSE06's 2%), at worst 31% high or 66% low, and the top frequency 3%. Across 120 crystals, r²SCAN's static permittivity was typically 4% off below 20, and 21% above. Our DFT code gives the electrons' response and force constants. A repeat uses VASP. Our own scripts take slopes where runs give only forces or Berry phases, impose symmetry and sum rules, find the modes, and apply Gonze and Lee's formulas.", "caveats": ["Our DFT code calculated the response to a field and the vibrations at Γ by perturbation theory in HSE06+D3, for the relaxed crystal. The force constants come from a coarser k-mesh than usual, and are corrected by the change that r²SCAN shows between the two. The field's k-mesh was a little too coarse. So the response is corrected by two thirds of the change that r²SCAN shows from that mesh to a converged one, since HSE06's electronic permittivity changed by about that share in our tests.", "But for a few atoms, the crystal's cell is nearly 10 copies of a smaller one. The smaller cell's bands and phonon branches are folded into this one's zone, so a gap may be direct, or a state or mode lie at Γ, only by that folding.", "The real crystal has Ba and Sr at random. This is an ordered model of it, in a supercell of ten formula units."]}, "notes": ["But for a few atoms, the crystal's cell is nearly 10 copies of a smaller one. The smaller cell's bands and phonon branches are folded into this one's zone, so a gap may be direct, or a state or mode lie at Γ, only by that folding."], "caution": "Some of these results are doubtful; see the notes after them.", "structure": {"cell": {"a": 8.776, "c": 7.98}, "sites": [["Ba", "1a", 0, 0, 0], ["Ba", "4d", 0.1995, 0.4006, -0.0004], ["Ba", "4d", 0.1997, 0.4004, 0.4999], ["Sr", "1a", 0, 0, 0.4953], ["Ti", "1b", 0.5, 0.5, 0.2425], ["Ti", "1b", 0.5, 0.5, 0.7422], ["Ti", "4d", 0.0997, 0.7013, 0.2436], ["Ti", "4d", 0.0994, 0.7019, 0.7409], ["O", "1b", 0.5, 0.5, 0.0122], ["O", "1b", 0.5, 0.5, 0.5122], ["O", "2c", 0, 0.5, 0.2584], ["O", "2c", 0, 0.5, 0.7556], ["O", "4d", 0.0986, 0.1976, 0.261], ["O", "4d", 0.099, 0.1985, 0.7556], ["O", "4d", 0.0996, 0.7013, 0.0131], ["O", "4d", 0.099, 0.7044, 0.5116], ["O", "4d", 0.3003, 0.6011, 0.2576], ["O", "4d", 0.3, 0.6011, 0.7568]], "relaxed_in": "HSE06+D3", "starting_structure": "a guess, made by putting Sr on some of the Ba sites of a supercell of BaTiO3"}, "values": {"electronic_permittivity": 5.14, "static_permittivity": null, "refractive_index": 2.267, "birefringence": 0.07, "lowest_optical_vibration_at_Γ_in_cm⁻¹": -97, "highest_vibration_at_Γ_without_the_longitudinal_shift_in_cm⁻¹": 814, "highest_vibration_at_Γ_with_the_longitudinal_shift_in_cm⁻¹": 814}, "notes_on_the_results": {"notes": ["Our DFT code calculated the response to a field and the vibrations at Γ by perturbation theory in HSE06+D3, for the relaxed crystal. The force constants come from a coarser k-mesh than usual, and are corrected by the change that r²SCAN shows between the two. The field's k-mesh was a little too coarse. So the response is corrected by two thirds of the change that r²SCAN shows from that mesh to a converged one, since HSE06's electronic permittivity changed by about that share in our tests. Uncorrected, its mean is 5.09.", "Electronic permittivity ε∞, with the ions held: 5.24 in the plane of a and b and 4.93 along c, with a mean of 5.14. Well below the gap and above the vibrations, the mean gives a refractive index of 2.267, and the birefringence is 0.070, with the lower index for a field along c.", "Born charges in e, as means over directions, with their range over an element's sites: Ba +2.77 to +2.78, Sr +2.59, Ti +6.41 to +6.44, O −3.14 to −2.91.", "The static permittivity is too unsure to count as a result. A vibration at Γ is imaginary, at 97i cm⁻¹, so in HSE06+D3 the crystal would distort, unless zero-point motion or heat holds it. The ions' response holds only at a minimum. From the electrons and the real vibrations alone, the static permittivity would be 8.49 in the plane of a and b and 30.7 along c, with a mean of 15.9.", "Optical vibrations at Γ, without the longitudinal shift, run from 97i to 814 cm⁻¹, and number 147. Other imaginary ones lie at 53i cm⁻¹. The lowest one's kinetic energy is 53% O and 46% Ti, and the highest one's 94% O. With the field that a long polar wave brings, the polar vibrations reach 808 cm⁻¹ at most, so the highest frequency is still the 814 of one that isn't polar.", "By site, the lowest vibration's kinetic energy is 19% Ti3 and 18% Ti4."], "on_the_method": {"caveats": ["The static permittivity is too unsure to count as a result. A vibration at Γ is imaginary, at 97i cm⁻¹, so in HSE06+D3 the crystal would distort, unless zero-point motion or heat holds it.", "Other imaginary ones lie at 53i cm⁻¹."]}}, "run_times": {"this_calculation": ["Our DFT code, HSE06+D3 DFPT Γ-point phonons with their ground state (50 atoms, 8 k-points): 3.2 h on 32 vCPUs (Intel Xeon).", "Our DFT code, r²SCAN DFPT Γ-point phonons with their ground state, 2 runs (50 atoms): 26 min (8 k-points) and 4.2 h (36 k-points) on 16 vCPUs.", "Our DFT code, HSE06 single point (50 atoms, 8 k-points): 4.0 min on 16 vCPUs (AMD EPYC).", "Our DFT code, HSE06 DFPT permittivity and Born charges with their ground state (50 atoms, 8 k-points): 27 min on 32 vCPUs (Intel Xeon).", "Our DFT code, r²SCAN DFPT permittivity and Born charges with their ground state, 2 runs (50 atoms): 5.2 min (8 k-points) and 12 min (36 k-points, 4×4×4 k-mesh for the field's response in a reduced basis) on 16 vCPUs.", "Together these used 197 vCPU-hours."]}}